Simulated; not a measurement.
{"material": "R-3m PtCoO₂(0001) on Pnma SrCaSn(001)", "family": "metals on semiconductors and insulators", "design": {"substrate": "SrCaSn", "film": "PtCoO2", "fit": 1}, "method": "One abrupt interface between two stoichiometric slabs in vacuum, at 0 K, with the film strained to the substrate. Indices are on the axes of each space group's standard setting. Each crystal was relaxed beforehand in r²SCAN+rVV10 in VASP. The learned potential PET-MAD ranked its faces and endings, and with D3 chose the arrangement, and but for magnetic metals and some other magnets set the film's thinning and inner displacements and each slab's far face, which DFT holds as they are. r²SCAN+rVV10 in our DFT code (PAW, 480 eV, dipole correction) relaxed up to 6 Å on each side of the interface, and the same atoms of each slab alone, for up to three pairs of endings. The values are those of the pair with the highest work of separation less the cost of its two cuts, which is the potential's less what the bare slabs gain in DFT. Band edges are those of the unstrained bulk crystals in HSE06, plus any spin–orbit shift from r²SCAN in VASP, lined up by the atoms' potentials in each slab's middle, and followed to the interface along any field there.", "check_against_measurements": {"summary": "The barriers were compared with published measurements on 249 pairs, whatever face was measured and with a pair's two barriers related by its measured gap, and were 0.45 eV off for electrons and 0.53 for holes (root mean square), with the largest misses on wide gaps. Their differences between two substrates under one metal beat predicting none, though for electrons only narrowly without the gaps of over 5 eV, but those between two metals on one substrate didn't: they were 0.44 eV off against 0.38, though 70% of those measured at 0.2 eV or more had the right sign. The works were compared with those of 62 pairs, mostly from liquid drops on ceramics or glass and then raised by 28% (the median by which the solid metals' calculated surface energies exceed their liquids' measured surface tensions), and were 0.76 J/m² too high on average, most of all on nitrides, SiC and diamond, and their differences were worse than predicting none (1.04 against 0.54 J/m²). The dipole is unchecked. Where two metals' barriers were calculated to differ by 0.65 eV or more, the measured difference was typically a third of that, so a ranking of metals is the calculation's, and may not hold in real contacts. The 25 electron barriers that were calculated at 0.6 eV or less, with 1.5 eV or more for holes, were 0.5 eV too low on average. About a fifth of the library was added after this comparison: most of its magnets, ordered alloys and semimetals, every crystal of over 24 atoms, and those with Pr, Nd or a noble gas. Eleven electron barriers with those metals, seven of them Cr's, were then 0.77 eV off, or 0.43 without Cr on BN, which was 2.2 eV too low. Three more were stopped unfinished.", "properties": {"electron barrier": {"bar": "missed, with an error in a change of substrate of 0.63 eV, against a bar of 0.40 and 1.31 for predicting no change", "least_change_taken_as_resolved": "0.65 eV"}, "hole barrier": {"bar": "missed, with an error in a change of substrate of 0.80 eV, against a bar of 0.40 and 1.71 for predicting no change", "least_change_taken_as_resolved": "0.8 eV"}}, "failed": {"a barrier's change between two metals on one substrate": "an error of 0.44 eV, against a bar of 0.40 and 0.38 for predicting no change", "work of separation": "an error in a change of 1.04 J/m², against a bar of 0.45 and 0.54 for predicting no change"}}, "known_limit": "Against measurements of liquid metals on crystals with a gap, this method's works of separation did worse than predicting no change. They are those of ideal, clean faces, and can be many times the measured ones, above all on diamond, SiC and nitrides.", "warnings": ["Nothing tests how far the two crystals would react in time, or whether this interface could be grown. Other faces, endings or oxygen contents can give very different values."], "caution": "Some of these results are doubtful; see the notes after them.", "substrate": {"formula": "SrCaSn", "space_group": "Pnma", "lattice_lengths_A": [8.417, 5.141, 9.607], "face": "(001)", "cells_in_the_ending": 1, "outer_planes_before_relaxing": "Sr, Sn at 0.7 Å, Ca at 1.1 Å, Ca at 2.4 Å", "on_the_relaxed_bare_face": "each element's outermost atom lies at a depth of 0.0 Å for Sr, 0.7 Å for Sn and 0.9 Å for Ca", "hse06_gap_eV": 0.62, "r2scan_rvv10_gap_without_spin_orbit_coupling_eV": 0.57, "spin_orbit_coupling_included": true, "bare_ionisation_energy_eV": 2.74, "bare_electron_affinity_eV": 2.12}, "film": {"formula": "PtCoO2", "space_group": "R-3m", "lattice_lengths_A": [2.815, 2.815, 17.819], "face": "(0001)", "cells_in_the_ending": 1, "outer_planes_before_relaxing": "O, Co at 1.0 Å, O at 1.9 Å", "on_the_relaxed_bare_face": "each element's outermost atom lies at a depth of 0.0 Å for O, 0.9 Å for Co and 3.9 Å for Pt", "note": "The lattice lengths are the unstrained crystal's, and the bare levels the strained film's.", "bare_work_function_eV": 7.92}, "fit": "13 cells of PtCoO₂(0001) on 2 of SrCaSn(001), with [52-70] along [1-10], in 86.5 Å² and 164 atoms; the film is strained by +1.3% and −4.2% in the plane and +0.8% along its normal", "values": {"electron_barrier_eV": 0.41, "hole_barrier_eV": 0.2, "work_of_separation_J_per_m2": 4.15, "shortest_distance_across_A": 2.16, "interface_dipole_eV": 5.39}, "standard_errors": {}, "definitions": {"electron_barrier_eV": "The substrate's conduction edge less the Fermi level.", "hole_barrier_eV": "The Fermi level less the substrate's valence edge.", "work_of_separation_J_per_m2": "The energy to part the interface into two relaxed slabs, with the film still strained.", "shortest_distance_across_A": "The shortest distance between an atom of the substrate and one of the film.", "interface_dipole_eV": "How far joining raises the film's levels against the substrate's, from where a common vacuum level puts them."}, "search": ["the learned potential PET-MAD, with D3's dispersion, relaxed 32 placings of 2 pairs of endings, and has a work of separation of 3.54 J/m² for this one", "SrCaSn ends, before relaxing and in one cell of its face, in Sr, Sn at 0.7 Å, Ca at 1.1 Å, Ca at 2.4 Å", "PtCoO₂ ends, before relaxing and in one cell of its face, in O, Co at 1.0 Å, O at 1.9 Å"], "other_endings": ["in the same DFT with PtCoO₂ ending in Pt, O at 2.0 Å, Co at 3.0 Å, which ranks 0.48 J/m² behind: electron barrier 0.70 eV, hole barrier −0.08 eV, dipole +2.59 eV and work of separation 3.61 J/m², with a bare work function of 5.42 eV for PtCoO₂ and Pt–Sn nearest across (its joined cell's furthest atom, of Ca, moved 1.91 Å; less sure, for charge in r²SCAN's own bands, a negative barrier and a rearranged joined cell)"], "bonding": "shortest distance across 2.16 Å (O–Ca, the film's atom first); contacts within 1.17 times their covalent radii and 0.7 Å of both atoms' shortest: O–Ca 13.9 per nm² at 2.16–2.61 Å, O–Sn 1.2 per nm² at 2.22 Å, O–Sr 6.9 per nm² at 2.31–2.58 Å, Co–Ca 3.5 per nm² at 2.69–2.80 Å", "structure": {"cell_A": [[5.141, 8.417, 0.0], [-5.141, 8.417, 0.0], [0.0, 0.0, 48.0]], "symbols": "Sr Sn Ca Ca Sn Sr Sr Sn Ca Ca Sn Sr Sr Sn Ca Ca Sn Sr Sr Sn Ca Ca Sn Sr Sr Sn Ca Ca Sn Sr Sr Sn Ca Ca Sn Sr Sr Sn Ca Ca Sn Sr Sr Sn Ca Ca Sn Sr Sr Sn Ca Ca Sn Sr Sr Sn Ca Ca Sn Sr Pt O Co O Pt O Co O Pt O Co O Pt O Co O Pt O Co O Pt O Co O Pt O Co O Pt O Co O Pt O Co O Pt O Co O Pt O Co O Pt O Co O Pt O Co O Pt O Co O Pt O Co O Pt O Co O Pt O Co O Pt O Co O Pt O Co O Pt O Co O Pt O Co O Pt O Co O Pt O Co O Pt O Co O Pt O Co O Pt O Co O", "substrate_atoms": 60, "positions_from_the_learned_potential_A": [[-1.28, 12.4, 7.13], [-3.85, 10.49, 7.86], [1.28, 7.35, 7.96], [-1.29, 9.6, 9.43], [3.85, 6.39, 9.7], [1.29, 4.06, 10.52], [1.29, 8.27, 11.77], [-1.29, 10.64, 12.5], [-1.29, 13.88, 12.87], [1.29, 2.95, 14.23], [1.29, 6.2, 14.6], [-1.29, 8.6, 15.3], [-1.29, 12.81, 16.6], [-3.86, 10.4, 17.3], [1.29, 7.16, 17.67], [-1.29, 9.67, 19.03], [3.86, 6.43, 19.41], [1.29, 4.03, 20.11], [1.29, 8.24, 21.41], [-1.29, 10.64, 22.1], [-1.29, 13.88, 22.48], [1.29, 2.95, 23.84], [1.29, 6.2, 24.21], [-1.29, 8.54, 25.43], [-1.3, 12.82, 26.01], [1.21, 2.27, 26.8], [1.46, 8.11, 29.08], [-1.0, 10.45, 29.14], [-1.08, 14.87, 28.6], [1.04, 4.72, 28.97], [-1.28, 3.98, 7.13], [1.29, 10.49, 7.86], [-3.86, 7.35, 7.96], [3.86, 9.6, 9.43], [-1.29, 6.39, 9.7], [1.29, 12.48, 10.52], [-3.85, 8.27, 11.77], [-1.29, 2.22, 12.5], [-1.29, 5.46, 12.87], [1.29, 11.37, 14.23], [1.29, 14.61, 14.6], [3.86, 8.6, 15.3], [-1.29, 4.39, 16.6], [1.29, 10.4, 17.3], [-3.86, 7.16, 17.67], [3.86, 9.67, 19.03], [-1.29, 6.43, 19.41], [1.29, 12.44, 20.11], [-3.86, 8.24, 21.41], [-1.29, 2.22, 22.1], [-1.29, 5.46, 22.48], [1.29, 11.37, 23.84], [1.29, 14.61, 24.21], [3.91, 8.49, 25.39], [-1.29, 4.49, 25.97], [1.39, 10.39, 26.79], [-3.76, 8.65, 29.01], [3.77, 10.22, 29.13], [-1.39, 6.88, 28.61], [1.44, 12.85, 28.89], [2.51, 5.6, 40.87], [2.51, 5.63, 38.73], [-0.67, 4.75, 37.78], [0.89, 5.16, 36.79], [0.9, 5.16, 34.8], [0.91, 5.16, 32.79], [0.5, 3.62, 31.83], [-0.7, 4.66, 30.8], [4.48, 7.54, 40.87], [4.49, 7.57, 38.73], [1.31, 6.69, 37.78], [2.87, 7.1, 36.79], [2.86, 7.1, 34.8], [2.85, 7.12, 32.79], [2.47, 5.58, 31.8], [1.25, 6.61, 30.76], [-3.82, 9.49, 40.87], [-3.82, 9.52, 38.73], [3.28, 8.63, 37.78], [-0.29, 0.62, 36.79], [-0.3, 0.63, 34.81], [-0.31, 0.64, 32.82], [4.41, 7.53, 31.83], [3.21, 8.61, 30.76], [1.72, 8.19, 40.87], [1.72, 8.22, 38.73], [-1.46, 7.34, 37.78], [0.1, 7.75, 36.79], [0.1, 7.75, 34.79], [0.1, 7.75, 32.78], [-0.3, 6.2, 31.8], [-1.52, 7.24, 30.76], [3.69, 10.13, 40.87], [3.7, 10.16, 38.73], [0.52, 9.28, 37.78], [2.08, 9.69, 36.79], [2.07, 9.7, 34.8], [2.07, 9.7, 32.79], [1.65, 8.17, 31.82], [0.42, 9.25, 30.74], [0.53, 3.66, 40.87], [0.53, 3.69, 38.73], [2.49, 11.22, 37.78], [-1.08, 3.21, 36.79], [-1.08, 3.22, 34.8], [-1.07, 3.22, 32.8], [3.64, 10.11, 31.84], [2.45, 11.19, 30.75], [0.92, 10.78, 40.87], [0.93, 10.81, 38.73], [-2.25, 9.93, 37.78], [-0.69, 10.34, 36.79], [-0.68, 10.34, 34.79], [-0.67, 10.33, 32.78], [-1.1, 8.79, 31.8], [-2.34, 9.83, 30.79], [-2.24, 4.31, 40.87], [-2.24, 4.34, 38.73], [-0.27, 11.87, 37.78], [1.29, 12.28, 36.79], [1.29, 12.28, 34.8], [1.29, 12.29, 32.79], [0.88, 10.76, 31.79], [-0.29, 11.85, 30.75], [-0.26, 6.25, 40.87], [-0.26, 6.28, 38.73], [1.7, 13.81, 37.78], [-1.88, 5.8, 36.79], [-1.87, 5.8, 34.8], [-1.85, 5.81, 32.81], [-2.26, 4.29, 31.82], [1.68, 13.81, 30.9], [0.13, 13.37, 40.87], [0.14, 13.4, 38.73], [2.1, 4.1, 37.78], [-1.48, 12.93, 36.79], [-1.48, 12.93, 34.79], [-1.47, 12.94, 32.79], [-1.88, 11.4, 31.83], [2.1, 4.01, 30.86], [-3.03, 6.9, 40.87], [-3.03, 6.93, 38.73], [-1.07, 14.46, 37.78], [0.5, 14.87, 36.79], [0.49, 14.87, 34.81], [0.48, 14.88, 32.82], [0.09, 13.36, 31.81], [-1.11, 14.45, 30.74], [-1.05, 8.84, 40.87], [-1.05, 8.87, 38.73], [-4.23, 7.99, 37.78], [-2.67, 8.39, 36.79], [-2.66, 8.4, 34.81], [-2.64, 8.41, 32.81], [-3.08, 6.87, 31.87], [-4.3, 7.9, 30.91], [-1.84, 11.43, 40.87], [-1.84, 11.46, 38.73], [0.12, 2.16, 37.78], [-3.46, 10.98, 36.79], [-3.44, 10.99, 34.81], [-3.43, 10.99, 32.81], [-3.87, 9.45, 31.86], [0.09, 2.07, 30.8]], "relaxed_positions_A": [[-1.28, 12.4, 7.13], [-3.85, 10.49, 7.86], [1.28, 7.35, 7.96], [-1.29, 9.6, 9.43], [3.85, 6.39, 9.7], [1.29, 4.06, 10.52], [1.29, 8.27, 11.77], [-1.29, 10.64, 12.5], [-1.29, 13.88, 12.87], [1.29, 2.95, 14.23], [1.29, 6.2, 14.6], [-1.29, 8.6, 15.3], [-1.29, 12.81, 16.6], [-3.86, 10.4, 17.3], [1.29, 7.16, 17.67], [-1.29, 9.67, 19.03], [3.86, 6.43, 19.41], [1.29, 4.03, 20.11], [1.29, 8.24, 21.41], [-1.29, 10.64, 22.1], [-1.29, 13.88, 22.48], [1.29, 2.95, 23.84], [1.29, 6.2, 24.21], [-1.65, 8.66, 25.15], [-1.32, 12.93, 26.12], [1.32, 2.24, 27.0], [1.74, 8.41, 29.47], [-1.53, 11.17, 29.37], [-0.79, 14.64, 28.85], [0.93, 4.96, 29.3], [-1.28, 3.98, 7.13], [1.29, 10.49, 7.86], [-3.86, 7.35, 7.96], [3.86, 9.6, 9.43], [-1.29, 6.39, 9.7], [1.29, 12.48, 10.52], [-3.85, 8.27, 11.77], [-1.29, 2.22, 12.5], [-1.29, 5.46, 12.87], [1.29, 11.37, 14.23], [1.29, 14.61, 14.6], [3.86, 8.6, 15.3], [-1.29, 4.39, 16.6], [1.29, 10.4, 17.3], [-3.86, 7.16, 17.67], [3.86, 9.67, 19.03], [-1.29, 6.43, 19.41], [1.29, 12.44, 20.11], [-3.86, 8.24, 21.41], [-1.29, 2.22, 22.1], [-1.29, 5.46, 22.48], [1.29, 11.37, 23.84], [1.29, 14.61, 24.21], [4.01, 8.57, 25.39], [-1.27, 4.42, 26.01], [1.09, 10.19, 26.84], [-2.68, 7.44, 29.38], [4.93, 9.41, 29.47], [0.92, 7.22, 26.8], [1.68, 12.33, 29.33], [2.7, 5.74, 41.16], [2.7, 5.77, 39.03], [-0.48, 4.89, 38.08], [1.09, 5.3, 37.09], [1.1, 5.3, 35.1], [1.12, 5.31, 33.09], [0.69, 3.78, 32.14], [-0.54, 4.83, 31.13], [4.68, 7.68, 41.16], [4.68, 7.71, 39.03], [1.5, 6.83, 38.08], [3.06, 7.24, 37.09], [3.08, 7.24, 35.1], [3.09, 7.23, 33.09], [2.67, 5.71, 32.09], [1.45, 6.77, 31.06], [-3.63, 9.62, 41.16], [-3.62, 9.65, 39.03], [3.48, 8.77, 38.08], [-0.1, 0.76, 37.09], [-0.09, 0.77, 35.1], [-0.08, 0.76, 33.1], [4.64, 7.66, 32.09], [3.41, 8.74, 31.07], [1.91, 8.33, 41.16], [1.91, 8.36, 39.03], [-1.27, 7.48, 38.08], [0.3, 7.89, 37.09], [0.3, 7.89, 35.11], [0.31, 7.89, 33.11], [-0.11, 6.36, 32.12], [-1.3, 7.43, 31.11], [3.89, 10.27, 41.16], [3.89, 10.3, 39.03], [0.71, 9.42, 38.08], [2.27, 9.83, 37.09], [2.28, 9.83, 35.11], [2.28, 9.83, 33.12], [1.86, 8.3, 32.16], [0.66, 9.37, 31.13], [0.72, 3.8, 41.16], [0.73, 3.83, 39.03], [2.69, 11.36, 38.08], [-0.89, 3.35, 37.09], [-0.88, 3.36, 35.11], [-0.88, 3.37, 33.12], [3.85, 10.26, 32.15], [2.67, 11.28, 31.14], [1.12, 10.92, 41.16], [1.12, 10.95, 39.03], [-2.06, 10.07, 38.08], [-0.5, 10.48, 37.09], [-0.49, 10.48, 35.11], [-0.48, 10.48, 33.11], [-0.89, 8.95, 32.13], [-2.1, 9.98, 31.11], [-2.04, 4.44, 41.16], [-2.04, 4.47, 39.03], [-0.08, 12.01, 38.08], [1.48, 12.42, 37.09], [1.48, 12.43, 35.1], [1.49, 12.44, 33.09], [1.09, 10.89, 32.14], [-0.11, 11.94, 31.06], [-0.07, 6.39, 41.16], [-0.06, 6.42, 39.03], [1.9, 13.95, 38.08], [-1.68, 5.94, 37.09], [-1.68, 5.95, 35.1], [-1.67, 5.96, 33.11], [-2.07, 4.43, 32.13], [1.89, 13.95, 31.07], [0.33, 13.51, 41.16], [0.33, 13.54, 39.03], [2.29, 4.24, 38.08], [-1.29, 13.07, 37.09], [-1.28, 13.07, 35.09], [-1.26, 13.08, 33.08], [-1.68, 11.53, 32.14], [2.28, 4.14, 31.08], [-2.84, 7.03, 41.16], [-2.83, 7.06, 39.03], [-0.87, 14.6, 38.08], [0.69, 15.01, 37.09], [0.69, 15.01, 35.09], [0.69, 15.02, 33.08], [0.3, 13.5, 32.08], [-0.91, 14.55, 31.06], [-0.86, 8.98, 41.16], [-0.85, 9.01, 39.03], [-4.04, 8.12, 38.08], [-2.47, 8.53, 37.09], [-2.47, 8.54, 35.11], [-2.46, 8.55, 33.11], [-2.87, 7.02, 32.14], [-4.08, 8.11, 31.05], [-1.65, 11.57, 41.16], [-1.65, 11.6, 39.03], [0.31, 2.3, 38.08], [-3.26, 11.12, 37.09], [-3.25, 11.13, 35.11], [-3.24, 11.13, 33.11], [-3.66, 9.61, 32.13], [0.28, 2.28, 31.14]], "largest_force_eV_per_A": 0.047}, "notes_on_the_results": {"warnings": ["The joined cell has rearranged, moving an atom of Sn in SrCaSn by 3.2 Å, and another search could end elsewhere.", "The crystals have begun to react or mix, and the values include that. These atoms have lost at least half of their shortest bonds to their own crystal, and are bonded to the other: 1 Ca of SrCaSn (from Sn to O)."]}, "run_times": ["structure search with the learned potential PET-MAD and D3 (164 atoms): 394 s on 16 vCPUs (AMD EPYC).", "r²SCAN+rVV10 potentials and edges of a bulk crystal in our DFT code (12 atoms): 11 s on 16 vCPUs (AMD EPYC).", "HSE06 band edges of a bulk crystal in our DFT code (12 atoms): 14 s on 16 vCPUs (AMD EPYC).", "r²SCAN+rVV10 relaxation of a slab in our DFT code, 5 runs (60 to 164 atoms): 82 to 1,592 s each on 16 vCPUs (AMD EPYC, Intel Xeon).", "r²SCAN+rVV10 single point of a slab in our DFT code, 2 runs (164 atoms): 421 to 607 s each on 60 vCPUs (Intel Xeon).", "r²SCAN+rVV10 single point of a slab in our DFT code, 3 runs (60 to 104 atoms): 81 to 168 s each on 16 vCPUs (Intel Xeon)."]}